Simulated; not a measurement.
{"material": "P6₃mc CdS(0001)A on Fm-3m Na₂Se(111)", "family": "junctions of semiconductors and insulators", "design": {"substrate": "Na2Se", "film": "CdS", "fit": 1}, "method": "One abrupt interface between two stoichiometric slabs in vacuum, at 0 K, with the film strained to the substrate. Indices are on the axes of each space group's standard setting. Each crystal was relaxed beforehand in r²SCAN+rVV10 in VASP. The learned potential PET-MAD ranked its faces and endings, and with D3 chose the arrangement, and but for magnetic metals and some other magnets set the film's thinning and inner displacements and each slab's far face, which DFT holds as they are. r²SCAN+rVV10 in our DFT code (PAW, 480 eV, dipole correction) relaxed up to 6 Å on each side of the interface, and the same atoms of each slab alone, for up to three pairs of endings. The values are those of the pair with the highest work of separation less the cost of its two cuts, which is the potential's less what the bare slabs gain in DFT. Band edges are those of the unstrained bulk crystals in HSE06, plus any spin–orbit shift from r²SCAN in VASP, lined up by the atoms' potentials in each slab's middle, and followed to the interface along any field there.", "check_against_measurements": {"summary": "The valence offsets were compared with published measurements on 103 pairs, whatever face was measured, and the conduction offsets on 40, many of them derived from measured gaps. They were 0.91 and 0.93 eV off (root mean square). Half of the valence offsets were within 0.38 eV, but 19 missed by over 1 eV, and the worst by 3.9 eV. Sorted afterwards, those with a face that is said to be made neutral by a partly filled plane, or with a warning of a field, did no better than predicting no change, and those with a gap of over 6 eV were about 1.2 eV off. The work and the dipole are unchecked. About a fifth of the library was added after this comparison: most of its magnets, ordered alloys and semimetals, every crystal of over 24 atoms, and those with Pr, Nd or a noble gas.", "properties": {"valence offset": {"bar": "missed, with a mean error in a change of 0.92 eV, against a bar of 0.35 and 1.76 for predicting no change", "least_change_taken_as_resolved": "0.95 eV"}, "conduction offset": {"bar": "missed, with a mean error in a change of 0.70 eV, against a bar of 0.35 and 1.42 for predicting no change", "least_change_taken_as_resolved": "0.95 eV"}}}, "known_limit": "Our DFT code often warns that a k-mesh, which is shifted off Γ, lacks the crystal's symmetry. For 107 bulk crystals with that warning, the HSE06 gaps were within 0.1 eV of VASP's. Its effect on the slabs is untested.", "warnings": ["Nothing tests how far the two crystals would react in time, or whether this interface could be grown. Other faces, endings or oxygen contents can give very different values."], "caution": "Some of these results are doubtful; see the notes after them.", "substrate": {"formula": "Na2Se", "space_group": "Fm-3m", "lattice_lengths_A": [6.736, 6.736, 6.736], "face": "(111)", "cells_in_the_ending": 1, "outer_planes_before_relaxing": "Na, Se at 1.0 Å, Na at 1.9 Å", "on_the_relaxed_bare_face": "each element's outermost atom lies at a depth of 0.0 Å for Na and 0.8 Å for Se", "hse06_gap_eV": 2.95, "r2scan_rvv10_gap_without_spin_orbit_coupling_eV": 2.66, "spin_orbit_coupling_included": true, "bare_ionisation_energy_eV": 4.52, "bare_electron_affinity_eV": 1.57}, "film": {"formula": "CdS", "space_group": "P6_3mc", "lattice_lengths_A": [4.149, 4.149, 6.761], "face": "(0001)A", "cells_in_the_ending": 4, "outer_planes_before_relaxing": "Cd₃, S₄ at 0.8 Å", "on_the_relaxed_bare_face": "each element's outermost atom lies at a depth of 0.0 Å for Cd and 0.1 Å for S", "note": "The lattice lengths are the unstrained crystal's, and the bare levels the strained film's.", "hse06_gap_eV": 2.19, "r2scan_rvv10_gap_without_spin_orbit_coupling_eV": 1.59, "spin_orbit_coupling_included": true, "bare_ionisation_energy_eV": 6.06, "bare_electron_affinity_eV": 3.87}, "fit": "4 cells of CdS(0001)A on 3 of Na₂Se(111), with [2-1-10] along [1-21], in 58.9 Å² and 101 atoms; the film is strained by −0.6% and −0.6% in the plane and +0.6% along its normal", "values": {"valence_offset_eV": 0.28, "conduction_offset_eV": -0.48, "work_of_separation_J_per_m2": 0.7, "shortest_distance_across_A": 2.75, "interface_dipole_eV": 1.82, "alignment": "straddling (type I), with the lower conduction edge in CdS and the higher valence edge in CdS"}, "standard_errors": {}, "definitions": {"valence_offset_eV": "The film's valence edge less the substrate's.", "conduction_offset_eV": "The film's conduction edge less the substrate's.", "work_of_separation_J_per_m2": "The energy to part the interface into two relaxed slabs, with the film still strained.", "shortest_distance_across_A": "The shortest distance between an atom of the substrate and one of the film.", "interface_dipole_eV": "How far joining raises the film's levels against the substrate's, from where a common vacuum level puts them."}, "search": ["the learned potential PET-MAD, with D3's dispersion, relaxed 32 placings of 2 pairs of endings, and has a work of separation of 0.80 J/m² for this one", "Na₂Se ends, before relaxing and in one cell of its face, in Na, Se at 1.0 Å, Na at 1.9 Å", "CdS(0001)A is made neutral by a partly filled outer plane, and ends, before relaxing and in 4 cells of its face, in Cd₃, S₄ at 0.8 Å"], "other_endings": ["in the same DFT with CdS ending in S, Cd₄ at 2.5 Å, which ranks 0.68 J/m² behind: valence offset −1.92 eV, conduction offset −2.67 eV, dipole +0.22 eV and work of separation 0.14 J/m², with a bare ionisation energy of 6.66 eV for CdS and S–Na nearest across (its joined cell's furthest atom, of S, moved 2.16 Å; less sure, for charge in r²SCAN's own bands, a rearranged joined cell and a rearranged bare slab)"], "bonding": "shortest distance across 2.75 Å (S–Na, the film's atom first); contacts within 1.17 times their covalent radii and 0.7 Å of both atoms' shortest: S–Na 6.8 per nm² at 2.75–2.80 Å, Cd–Se 5.1 per nm² at 2.86–2.88 Å, Cd–Na 10.2 per nm² at 3.09–3.27 Å", "structure": {"cell_A": [[0.0, 8.249, 0.0], [-7.144, -4.125, 0.0], [0.0, 0.0, 56.0]], "symbols": "Na Se Na Na Se Na Na Se Na Na Se Na Na Se Na Na Se Na Na Se Na Na Se Na Na Se Na Na Se Na Na Se Na Na Se Na Na Se Na Na Se Na Na Se Na Cd S S S S Cd Cd Cd Cd S S S S Cd Cd Cd Cd S S S S Cd Cd Cd Cd S S S S Cd Cd Cd Cd S S S S Cd Cd Cd Cd S S S S Cd Cd Cd Cd S S S S Cd Cd Cd", "substrate_atoms": 45, "positions_from_the_learned_potential_A": [[-2.38, 1.38, 7.5], [-4.76, 2.75, 8.38], [-4.75, 0.01, 9.4], [-4.77, 2.75, 11.32], [-4.76, -0.0, 12.3], [-2.38, 1.37, 13.27], [-4.76, -0.0, 15.22], [-2.38, 1.37, 16.19], [-4.76, 2.75, 17.16], [-2.38, 1.37, 19.1], [-4.76, 2.75, 20.08], [-4.8, -0.03, 21.0], [-4.63, 2.65, 23.02], [-4.84, -0.07, 23.89], [-2.35, 1.37, 25.68], [-4.76, 5.5, 7.5], [-7.14, -1.37, 8.38], [-7.13, -4.12, 9.4], [-0.01, 2.75, 11.32], [0.0, 0.0, 12.3], [-4.76, -2.75, 13.27], [0.0, 0.0, 15.22], [-4.76, -2.75, 16.19], [-7.14, -1.37, 17.16], [-4.76, -2.75, 19.1], [-0.0, 2.75, 20.08], [-7.1, 4.11, 21.0], [-0.14, 2.69, 23.01], [-7.04, 4.09, 23.89], [-4.76, 5.5, 24.52], [-7.14, 1.38, 7.5], [-2.37, 6.88, 8.38], [-2.37, 4.13, 9.4], [-2.39, -1.38, 11.32], [-2.38, 4.12, 12.3], [-7.14, 1.37, 13.27], [-2.38, 4.12, 15.22], [0.0, 5.5, 16.19], [-2.38, -1.37, 17.16], [0.0, 5.5, 19.1], [-2.38, -1.37, 20.08], [-2.39, 4.17, 21.0], [-2.35, -1.22, 23.01], [-2.39, 4.24, 23.89], [-7.14, 1.38, 24.75], [-7.13, 1.37, 48.5], [-1.12, 3.51, 47.52], [-1.12, 7.48, 47.5], [-4.74, 5.49, 47.7], [-4.83, 1.36, 47.53], [-2.36, 1.37, 46.86], [-2.56, 5.49, 46.56], [-5.83, 3.6, 46.56], [-5.84, -0.87, 46.57], [-2.35, 1.36, 44.26], [-2.36, 5.49, 44.06], [-5.92, 3.43, 44.06], [-5.92, -0.7, 44.06], [-1.16, 3.42, 43.27], [-1.16, 7.55, 43.27], [-4.73, 5.49, 43.27], [-4.73, 1.36, 43.27], [-1.16, 3.43, 40.74], [-1.16, 7.55, 40.74], [-4.73, 5.49, 40.74], [-4.73, 1.36, 40.74], [-2.35, 1.36, 39.87], [-2.35, 5.49, 39.87], [-5.92, 3.42, 39.87], [-5.92, -0.7, 39.87], [-2.35, 1.36, 37.34], [-2.35, 5.49, 37.34], [-5.92, 3.43, 37.34], [-5.92, -0.7, 37.34], [-1.16, 3.42, 36.47], [-1.16, 7.55, 36.47], [-4.73, 5.49, 36.47], [-4.73, 1.36, 36.47], [-1.16, 3.43, 33.94], [-1.16, 7.55, 33.94], [-4.73, 5.49, 33.94], [-4.73, 1.36, 33.94], [-2.35, 1.36, 33.07], [-2.35, 5.49, 33.07], [-5.92, 3.42, 33.07], [-5.92, -0.7, 33.07], [-2.35, 1.36, 30.55], [-2.32, 5.34, 30.54], [-6.07, 3.48, 30.54], [-5.81, -0.6, 30.54], [-1.02, 3.31, 29.65], [-1.33, -0.77, 29.65], [-4.73, 5.49, 29.86], [-4.71, 1.54, 29.66], [-0.77, 3.14, 27.15], [-1.62, -0.9, 27.15], [-4.74, 5.5, 27.26], [-4.68, 1.87, 27.15], [-2.36, 4.95, 26.66], [-6.4, 3.69, 26.67], [-5.48, -0.41, 26.66]], "relaxed_positions_A": [[-2.38, 1.38, 7.5], [-4.76, 2.75, 8.38], [-4.75, 0.01, 9.4], [-4.77, 2.75, 11.32], [-4.76, 0.0, 12.3], [-2.38, 1.37, 13.27], [-4.76, 0.0, 15.22], [-2.38, 1.37, 16.19], [-4.76, 2.75, 17.16], [-2.38, 1.37, 19.1], [-4.76, 2.75, 20.08], [-4.8, -0.03, 21.0], [-4.63, 2.65, 23.02], [-4.84, -0.07, 23.89], [-2.35, 1.37, 25.68], [-4.76, 5.5, 7.5], [-7.14, -1.37, 8.38], [-7.13, -4.12, 9.4], [-0.01, 2.75, 11.32], [0.0, 0.0, 12.3], [-4.76, -2.75, 13.27], [0.0, 0.0, 15.22], [-4.76, -2.75, 16.19], [-7.14, -1.37, 17.16], [-4.76, -2.75, 19.1], [0.0, 2.75, 20.08], [-7.1, 4.11, 21.0], [-0.14, 2.69, 23.01], [-7.04, 4.09, 23.89], [-4.76, 5.5, 24.52], [-7.14, 1.38, 7.5], [-2.37, 6.88, 8.38], [-2.37, 4.13, 9.4], [-2.39, -1.38, 11.32], [-2.38, 4.12, 12.3], [-7.14, 1.37, 13.27], [-2.38, 4.12, 15.22], [0.0, 5.5, 16.19], [-2.38, -1.37, 17.16], [0.0, 5.5, 19.1], [-2.38, -1.37, 20.08], [-2.39, 4.17, 21.0], [-2.35, -1.22, 23.01], [-2.39, 4.24, 23.89], [-7.14, 1.38, 24.75], [-7.13, 1.37, 48.5], [-1.12, 3.51, 47.52], [-1.12, 7.48, 47.5], [-4.74, 5.49, 47.7], [-4.83, 1.36, 47.53], [-2.36, 1.37, 46.86], [-2.56, 5.49, 46.56], [-5.83, 3.6, 46.56], [-5.84, -0.87, 46.57], [-2.35, 1.36, 44.26], [-2.36, 5.49, 44.06], [-5.92, 3.43, 44.06], [-5.92, -0.7, 44.06], [-1.16, 3.42, 43.27], [-1.16, 7.55, 43.27], [-4.73, 5.49, 43.27], [-4.73, 1.36, 43.27], [-1.16, 3.43, 40.74], [-1.16, 7.55, 40.74], [-4.73, 5.49, 40.74], [-4.73, 1.36, 40.74], [-2.35, 1.36, 39.87], [-2.35, 5.49, 39.87], [-5.92, 3.42, 39.87], [-5.92, -0.7, 39.87], [-2.35, 1.36, 37.34], [-2.35, 5.49, 37.34], [-5.92, 3.43, 37.34], [-5.92, -0.7, 37.34], [-1.16, 3.42, 36.47], [-1.16, 7.55, 36.47], [-4.73, 5.49, 36.47], [-4.73, 1.36, 36.47], [-1.16, 3.43, 33.94], [-1.16, 7.55, 33.94], [-4.73, 5.49, 33.94], [-4.73, 1.36, 33.94], [-2.35, 1.36, 33.07], [-2.35, 5.49, 33.07], [-5.92, 3.42, 33.07], [-5.92, -0.7, 33.07], [-2.35, 1.36, 30.55], [-2.32, 5.34, 30.54], [-6.07, 3.48, 30.54], [-5.81, -0.6, 30.54], [-1.02, 3.31, 29.65], [-1.33, -0.77, 29.65], [-4.73, 5.49, 29.86], [-4.71, 1.54, 29.66], [-0.77, 3.14, 27.15], [-1.62, -0.9, 27.15], [-4.74, 5.5, 27.26], [-4.68, 1.87, 27.15], [-2.36, 4.95, 26.66], [-6.4, 3.69, 26.67], [-5.48, -0.41, 26.66]], "largest_force_eV_per_A": 0.077}, "notes_on_the_results": {"warnings": ["CdS's bare levels, and so the dipole, are those of its partly filled plane, and may be far from a real surface's. So may the line-up, where the crystals hardly bond."]}, "run_times": ["structure search with the learned potential PET-MAD and D3 (101 atoms): 346 s on 16 vCPUs (AMD EPYC).", "r²SCAN+rVV10 potentials and edges of a bulk crystal in our DFT code, 2 runs (3 to 4 atoms): 4 to 5 s each on 16 vCPUs (AMD EPYC, Intel Xeon).", "HSE06 band edges of a bulk crystal in our DFT code, 2 runs (3 to 4 atoms): 5 to 23 s each on 16 vCPUs (AMD EPYC, Intel Xeon).", "r²SCAN+rVV10 relaxation of a slab in our DFT code, 5 runs (45 to 101 atoms): 20 to 349 s each on 16 vCPUs (AMD EPYC).", "r²SCAN+rVV10 single point of a slab in our DFT code, 5 runs (45 to 101 atoms): 30 to 393 s each on 16 vCPUs (AMD EPYC)."]}